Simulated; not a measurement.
{"material": "Pnma SrSnO₃(001) on F-43m BP(110)", "family": "junctions of semiconductors and insulators", "design": {"substrate": "BP", "film": "SrSnO3", "fit": 1}, "method": "One abrupt interface between two stoichiometric slabs in vacuum, at 0 K, with the film strained to the substrate. Indices are on the axes of each space group's standard setting. Each crystal was relaxed beforehand in r²SCAN+rVV10 in VASP. The learned potential PET-MAD ranked its faces and endings, and with D3 chose the arrangement, and but for magnetic metals and some other magnets set the film's thinning and inner displacements and each slab's far face, which DFT holds as they are. r²SCAN+rVV10 in our DFT code (PAW, 480 eV, dipole correction) relaxed up to 6 Å on each side of the interface, and the same atoms of each slab alone, for up to three pairs of endings. The values are those of the pair with the highest work of separation less the cost of its two cuts, which is the potential's less what the bare slabs gain in DFT. That pair's bare film is then compared, by its shape, with a table, made once beforehand, of the substrates that this library's calculations relaxed for the same cut of its face. Here the most like of them lies clearly above the lowest in a cell that tiles this one, of those with no more paired anions. So the film is also started from that lowest slab, strained to fit, and relaxed and run in the same way as the search's. It ends 0.15 J/m² lower, so the work of separation, the film's bare levels and the dipole are that film's. The field that carries the film's band edges to the interface in the joined cell is still fitted with the search's own film. Band edges are those of the unstrained bulk crystals in HSE06, plus any spin–orbit shift, lined up by the atoms' potentials in each slab's middle, and followed to the interface along any field there. The spin–orbit shifts of SrSnO₃ are from r²SCAN in VASP.", "check_against_measurements": {"summary": "The valence offsets were compared with published measurements on 103 pairs, whatever face was measured, and the conduction offsets on 40, many of them derived from measured gaps. They were 0.91 and 0.93 eV off (root mean square). Half of the valence offsets were within 0.38 eV, but 19 missed by over 1 eV, and the worst by 3.9 eV. Sorted afterwards, those with a face that is said to be made neutral by a partly filled plane, or with a warning of a field, did no better than predicting no change, and those with a gap of over 6 eV were about 1.2 eV off. The work and the dipole are unchecked. About a fifth of the library was added after this comparison: most of its magnets, ordered alloys and semimetals, every crystal of over 24 atoms, and those with Pr, Nd or a noble gas.", "properties": {"valence offset": {"bar": "missed, with a mean error in a change of 0.92 eV, against a bar of 0.35 and 1.76 for predicting no change", "least_change_taken_as_resolved": "0.95 eV"}, "conduction offset": {"bar": "missed, with a mean error in a change of 0.70 eV, against a bar of 0.35 and 1.42 for predicting no change", "least_change_taken_as_resolved": "0.95 eV"}}}, "known_limit": "Our DFT code often warns that a k-mesh, which is shifted off Γ, lacks the crystal's symmetry. For 107 bulk crystals with that warning, the HSE06 gaps were within 0.1 eV of VASP's. Its effect on the slabs is untested.", "warnings": ["Nothing tests how far the two crystals would react in time, or whether this interface could be grown. Other faces, endings or oxygen contents can give very different values."], "caution": "Some of these results are doubtful; see the notes after them.", "substrate": {"formula": "BP", "space_group": "F-43m", "lattice_lengths_A": [4.527, 4.527, 4.527], "face": "(110)", "cells_in_the_ending": 1, "outer_planes_before_relaxing": "BP, BP at 1.6 Å", "on_the_relaxed_bare_face": "each element's outermost atom lies at a depth of 0.0 Å for P and 0.5 Å for B", "hse06_gap_eV": 1.95, "r2scan_rvv10_gap_without_spin_orbit_coupling_eV": 1.38, "spin_orbit_coupling_included": false, "bare_ionisation_energy_eV": 6.09, "bare_electron_affinity_eV": 4.14}, "film": {"formula": "SrSnO3", "space_group": "Pnma", "lattice_lengths_A": [5.719, 8.081, 5.718], "face": "(001)", "cells_in_the_ending": 1, "outer_planes_before_relaxing": "O, O at 0.4 Å, O at 1.2 Å, Sr₂Sn₂ at 1.6 Å (the cut goes through a plane of O₂, and leaves it partly filled, with O)", "on_the_relaxed_bare_face": "each element's outermost atom lies at a depth of 0.0 Å for O, 0.6 Å for Sr and 1.1 Å for Sn", "note": "The lattice lengths are the unstrained crystal's, and the bare levels the strained film's.", "hse06_gap_eV": 3.57, "r2scan_rvv10_gap_without_spin_orbit_coupling_eV": 2.65, "spin_orbit_coupling_included": true, "bare_ionisation_energy_eV": 7.62, "bare_electron_affinity_eV": 4.04}, "fit": "1 cell of SrSnO₃(001) on 3 of BP(110), with [100] along [1-1-2], in 43.5 Å² and 154 atoms; the film is strained by −3.0% and −3.0% in the plane and +2.4% along its normal", "values": {"valence_offset_eV": -3.35, "conduction_offset_eV": -1.72, "work_of_separation_J_per_m2": 2.53, "shortest_distance_across_A": 1.45, "interface_dipole_eV": -1.82, "alignment": "staggered (type II), with the lower conduction edge in SrSnO₃ and the higher valence edge in BP"}, "standard_errors": {"valence_offset_eV": 0.2, "conduction_offset_eV": 0.2, "interface_dipole_eV": 0.2}, "definitions": {"valence_offset_eV": "The film's valence edge less the substrate's.", "conduction_offset_eV": "The film's conduction edge less the substrate's.", "work_of_separation_J_per_m2": "The energy to part the interface into two relaxed slabs, with the film still strained.", "shortest_distance_across_A": "The shortest distance between an atom of the substrate and one of the film.", "interface_dipole_eV": "How far joining raises the film's levels against the substrate's, from where a common vacuum level puts them.", "standard_errors": "Rough allowances for tied endings, a field in a slab, charge in r²SCAN's bands or a semimetal's gap on the k-mesh. They aren't statistical, and leave out the method's own error."}, "search": ["the learned potential PET-MAD, with D3's dispersion, relaxed 48 placings of 2 pairs of endings, and has a work of separation of 2.82 J/m² for this one, against its own bare slabs", "BP ends, before relaxing and in one cell of its face, in BP, BP at 1.6 Å", "SrSnO₃ ends, before relaxing and in one cell of its face, in O, O at 0.4 Å, O at 1.2 Å, Sr₂Sn₂ at 1.6 Å (the cut goes through a plane of O₂, and leaves it partly filled, with O)"], "other_endings": ["with SrSnO₃ ending in O₂, O at 0.9 Å, Sr₂Sn₂ at 1.2 Å, O at 1.6 Å, the search's own cells rank 0.31 J/m² behind in the same DFT, and that pair was taken no further"], "bonding": "shortest distance across 1.45 Å (O–B, the film's atom first); contacts within 1.17 times their covalent radii and 0.7 Å of both atoms' shortest: O–B 6.9 per nm² at 1.45–1.57 Å, Sn–P 4.6 per nm² at 2.59–2.68 Å, Sr–P 4.6 per nm² at 2.78–3.20 Å", "structure": {"cell_A": [[3.201, 4.527, 0.0], [-6.402, 4.527, 0.0], [0.0, 0.0, 56.0]], "symbols": "B P B P B P B P B P B P B P B P B P B P B P B P B P B P B P B P B P B P B P B P B P B P B P B P B P B P B P B P B P B P B P B P B P B P B P B P B P B P B P B P B P B P O O O Sr Sn Sn Sr O O O O O O Sr Sn Sn Sr O O O O O O Sr Sn Sn Sr O O O O O O Sr Sn Sn Sr O O O O O O Sr Sn Sn Sr O O O O O O Sr Sn Sn Sr O O O O O O Sr Sn Sn Sr O O O", "substrate_atoms": 84, "positions_from_the_learned_potential_A": [[-1.6, 6.56, 7.42], [-3.2, 5.61, 6.95], [-3.2, 4.53, 8.67], [-4.8, 3.43, 8.69], [-1.6, 6.79, 10.3], [-3.2, 5.66, 10.29], [-3.2, 4.53, 11.89], [-1.6, 7.92, 11.89], [-1.6, 6.79, 13.49], [-3.2, 5.66, 13.49], [-3.2, 4.53, 15.09], [-4.8, 3.4, 15.09], [-1.6, 6.79, 16.69], [-3.2, 5.66, 16.69], [-3.2, 4.53, 18.3], [-4.8, 3.4, 18.3], [-1.6, 6.79, 19.9], [-3.2, 5.66, 19.9], [-3.2, 4.53, 21.5], [-4.8, 3.4, 21.5], [-1.61, 6.79, 23.1], [-3.2, 5.66, 23.09], [-3.2, 4.51, 24.69], [-1.61, 7.93, 24.71], [-1.62, 6.75, 26.29], [-3.21, 5.65, 26.26], [-3.28, 4.59, 27.91], [-1.64, 7.92, 27.85], [-4.8, 6.56, 7.42], [0.0, 1.09, 6.95], [0.0, 0.0, 8.67], [1.6, 3.43, 8.69], [-4.8, 6.79, 10.3], [0.0, 1.13, 10.29], [0.0, 0.0, 11.89], [1.6, 3.4, 11.89], [1.6, 2.26, 13.49], [-0.0, 1.13, 13.49], [0.0, 0.0, 15.09], [1.6, 3.4, 15.09], [1.6, 2.26, 16.69], [-0.0, 1.13, 16.69], [0.0, 0.0, 18.3], [1.6, 3.4, 18.3], [1.6, 2.26, 19.9], [-0.0, 1.13, 19.9], [0.0, 0.0, 21.5], [1.6, 3.4, 21.5], [-4.8, 6.79, 23.07], [0.0, 1.13, 23.1], [3.19, 4.53, 24.72], [1.6, 3.39, 24.65], [-4.78, 6.77, 26.2], [0.0, 1.17, 26.33], [3.16, 4.54, 27.93], [1.62, 3.38, 27.69], [-1.6, 2.03, 7.42], [0.0, 5.61, 6.95], [0.0, 4.53, 8.67], [-1.6, 3.43, 8.69], [-1.6, 2.26, 10.3], [0.0, 5.66, 10.29], [-0.0, 4.53, 11.89], [-1.6, 3.4, 11.89], [-1.6, 2.26, 13.49], [-0.0, 5.66, 13.49], [-0.0, 4.53, 15.09], [-1.6, 3.4, 15.09], [-1.6, 2.26, 16.69], [-0.0, 5.66, 16.69], [-0.0, 4.53, 18.3], [-1.6, 3.4, 18.3], [-1.6, 2.26, 19.9], [-0.0, 5.66, 19.9], [-0.0, 4.53, 21.5], [-1.6, 3.4, 21.5], [-1.6, 2.26, 23.1], [-0.0, 5.66, 23.1], [0.01, 4.53, 24.7], [-1.6, 3.4, 24.7], [-1.6, 2.29, 26.32], [0.0, 5.67, 26.31], [0.09, 4.51, 27.9], [-1.59, 3.43, 27.92], [-2.74, 7.23, 49.05], [-0.49, 3.16, 48.98], [-3.17, 3.06, 48.44], [1.59, 2.95, 47.91], [-4.91, 3.86, 47.85], [-1.55, 2.01, 47.81], [-1.66, 5.21, 48.21], [-0.02, 0.65, 47.58], [0.46, 5.22, 46.76], [-2.01, 7.22, 46.3], [-1.12, 2.86, 46.06], [-3.8, 5.08, 46.54], [1.63, 2.96, 45.41], [-3.23, 2.94, 44.89], [-3.18, 6.34, 44.96], [0.03, 4.11, 44.97], [0.07, 0.77, 44.96], [-1.59, 5.19, 44.49], [1.15, 5.18, 43.65], [-2.54, 7.78, 43.64], [-0.45, 2.91, 43.33], [-4.13, 5.51, 43.34], [-3.15, 3.0, 42.46], [1.68, 3.04, 42.03], [-4.78, 4.09, 42.03], [-1.58, 1.82, 42.03], [-1.64, 5.14, 42.02], [-0.01, 0.65, 41.59], [0.49, 5.26, 40.72], [-2.23, 7.19, 40.71], [-1.11, 3.0, 40.41], [-3.83, 4.92, 40.41], [1.59, 2.91, 39.54], [-3.24, 2.87, 39.1], [-3.18, 6.35, 39.1], [0.02, 4.09, 39.1], [0.08, 0.77, 39.1], [-1.55, 5.26, 38.66], [1.15, 5.18, 37.79], [-2.54, 7.78, 37.79], [-0.45, 2.91, 37.48], [-4.13, 5.51, 37.48], [-3.15, 3.0, 36.61], [1.68, 3.04, 36.17], [-4.78, 4.09, 36.17], [-1.58, 1.82, 36.17], [-1.64, 5.14, 36.17], [-0.01, 0.65, 35.73], [0.49, 5.26, 34.86], [-2.23, 7.19, 34.86], [-1.07, 2.96, 34.5], [-3.84, 4.93, 34.56], [1.63, 2.99, 33.64], [-3.22, 2.87, 33.34], [-3.21, 6.34, 33.28], [0.03, 4.09, 33.22], [0.01, 0.76, 33.27], [-1.57, 5.25, 32.9], [1.17, 5.17, 31.81], [-2.6, 7.65, 31.76], [-0.47, 2.88, 31.55], [-4.33, 5.45, 31.76], [-3.15, 2.99, 30.91], [1.67, 3.02, 30.49], [-4.7, 4.11, 30.3], [-1.63, 1.91, 30.12], [-1.6, 5.31, 30.55], [-0.03, 0.6, 29.38], [0.26, 5.15, 29.19], [-3.5, 5.37, 29.13]], "relaxed_positions_A": [[-1.6, 6.56, 7.42], [-3.2, 5.61, 6.95], [-3.2, 4.53, 8.67], [-4.8, 3.43, 8.69], [-1.6, 6.79, 10.3], [-3.2, 5.66, 10.29], [-3.2, 4.53, 11.89], [-1.6, 7.92, 11.89], [-1.6, 6.79, 13.49], [-3.2, 5.66, 13.49], [-3.2, 4.53, 15.09], [-4.8, 3.4, 15.09], [-1.6, 6.79, 16.69], [-3.2, 5.66, 16.69], [-3.2, 4.53, 18.3], [-4.8, 3.4, 18.3], [-1.6, 6.79, 19.9], [-3.2, 5.66, 19.9], [-3.2, 4.53, 21.5], [-4.8, 3.4, 21.5], [-1.61, 6.79, 23.1], [-3.21, 5.66, 23.09], [-3.2, 4.51, 24.69], [-1.61, 7.93, 24.71], [-1.62, 6.75, 26.29], [-3.21, 5.65, 26.27], [-3.28, 4.59, 27.95], [-1.65, 7.94, 27.83], [-4.8, 6.56, 7.42], [0.0, 1.09, 6.95], [0.0, 0.0, 8.67], [1.6, 3.43, 8.69], [-4.8, 6.79, 10.3], [0.0, 1.13, 10.29], [0.0, 0.0, 11.89], [1.6, 3.4, 11.89], [1.6, 2.26, 13.49], [0.0, 1.13, 13.49], [0.0, 0.0, 15.09], [1.6, 3.4, 15.09], [1.6, 2.26, 16.69], [0.0, 1.13, 16.69], [0.0, 0.0, 18.3], [1.6, 3.4, 18.3], [1.6, 2.26, 19.9], [0.0, 1.13, 19.9], [0.0, 0.0, 21.5], [1.6, 3.4, 21.5], [-4.8, 6.79, 23.08], [0.0, 1.13, 23.11], [3.19, 4.54, 24.73], [1.6, 3.4, 24.66], [-4.79, 6.78, 26.21], [-0.0, 1.17, 26.34], [3.16, 4.55, 27.96], [1.62, 3.36, 27.74], [-1.6, 2.03, 7.42], [0.0, 5.61, 6.95], [0.0, 4.53, 8.67], [-1.6, 3.43, 8.69], [-1.6, 2.26, 10.3], [0.0, 5.66, 10.29], [0.0, 4.53, 11.89], [-1.6, 3.4, 11.89], [-1.6, 2.26, 13.49], [0.0, 5.66, 13.49], [0.0, 4.53, 15.09], [-1.6, 3.4, 15.09], [-1.6, 2.26, 16.69], [0.0, 5.66, 16.69], [0.0, 4.53, 18.3], [-1.6, 3.4, 18.3], [-1.6, 2.26, 19.9], [0.0, 5.66, 19.9], [0.0, 4.53, 21.5], [-1.6, 3.4, 21.5], [-1.6, 2.26, 23.1], [-0.0, 5.66, 23.1], [0.0, 4.53, 24.7], [-1.6, 3.4, 24.7], [-1.6, 2.29, 26.32], [0.0, 5.67, 26.31], [0.1, 4.53, 27.91], [-1.59, 3.45, 27.93], [-2.72, 7.22, 49.08], [-0.47, 3.15, 49.0], [-3.15, 3.05, 48.46], [1.61, 2.94, 47.93], [-4.89, 3.85, 47.88], [-1.53, 1.99, 47.84], [-1.64, 5.2, 48.24], [-0.0, 0.64, 47.6], [0.48, 5.21, 46.79], [-1.98, 7.21, 46.32], [-1.1, 2.85, 46.08], [-3.78, 5.07, 46.57], [1.65, 2.95, 45.43], [-3.21, 2.93, 44.92], [-3.16, 6.33, 44.99], [0.05, 4.1, 44.99], [0.09, 0.76, 44.99], [-1.57, 5.18, 44.51], [1.17, 5.17, 43.67], [-2.52, 7.77, 43.67], [-0.42, 2.9, 43.36], [-4.11, 5.5, 43.36], [-3.13, 2.99, 42.49], [1.7, 3.03, 42.05], [-4.76, 4.08, 42.05], [-1.56, 1.81, 42.05], [-1.62, 5.13, 42.05], [0.01, 0.64, 41.61], [0.51, 5.25, 40.74], [-2.21, 7.18, 40.74], [-1.09, 2.99, 40.43], [-3.81, 4.91, 40.43], [1.61, 2.9, 39.56], [-3.22, 2.86, 39.13], [-3.16, 6.34, 39.12], [0.04, 4.08, 39.12], [0.1, 0.76, 39.12], [-1.53, 5.25, 38.68], [1.17, 5.17, 37.81], [-2.52, 7.77, 37.81], [-0.42, 2.9, 37.5], [-4.11, 5.5, 37.5], [-3.13, 2.99, 36.63], [1.7, 3.03, 36.2], [-4.76, 4.08, 36.19], [-1.56, 1.81, 36.19], [-1.62, 5.13, 36.19], [0.01, 0.64, 35.75], [0.51, 5.25, 34.88], [-2.21, 7.18, 34.88], [-1.06, 2.97, 34.57], [-3.8, 4.92, 34.62], [1.64, 2.96, 33.72], [-3.2, 2.86, 33.33], [-3.2, 6.33, 33.31], [0.05, 4.07, 33.24], [0.02, 0.74, 33.27], [-1.56, 5.23, 32.93], [1.17, 5.15, 31.85], [-2.59, 7.64, 31.82], [-0.45, 2.83, 31.62], [-4.31, 5.43, 31.82], [-3.12, 2.99, 30.91], [1.69, 2.99, 30.5], [-4.7, 4.09, 30.32], [-1.61, 1.91, 30.11], [-1.59, 5.28, 30.56], [-0.02, 0.61, 29.41], [0.27, 5.19, 29.19], [-3.5, 5.37, 29.15]], "largest_force_eV_per_A": 0.031}, "notes_on_the_results": {"warnings": ["The slab of SrSnO₃ carries a field, by which its levels are put 0.21 eV lower at the interface than in its middle. The values are less sure for that.", "SrSnO₃'s bare levels, and so the dipole, are those of its partly filled plane, and may be far from a real surface's. So may the line-up, where the crystals hardly bond.", "In r²SCAN's narrower gaps the two crystals' bands overlap, so charge that passes between them may make the offsets too small.", "Alone, the slab of SrSnO₃ has rearranged, moving an atom of O by 2.7 Å. Its bare levels are that slab's, and the work is measured against it.", "The joined cell is the search's own, and wasn't started again from the lower bare film, so it may not be the lowest. A lower one would have a higher work, and could have another line-up and dipole.", "The comparison with measurements had each search's own bare slabs and joined cell, so it doesn't test a work that is found this way."]}, "run_times": ["structure search with the learned potential PET-MAD and D3 (154 atoms): 539 s on 16 vCPUs (AMD EPYC).", "r²SCAN+rVV10 potentials and edges of a bulk crystal in our DFT code, 2 runs (2 to 20 atoms): 6 to 15 s each on 16 vCPUs (AMD EPYC, Intel Xeon).", "HSE06 band edges of a bulk crystal in our DFT code (2 atoms): 7 s on 16 vCPUs (Intel Xeon).", "HSE06 band edges of a bulk crystal in our DFT code (20 atoms): 12 s on 60 vCPUs (AMD EPYC).", "r²SCAN+rVV10 relaxation of a slab in our DFT code, 5 runs (70 to 154 atoms): 58 to 255 s each on 16 vCPUs (AMD EPYC, Intel Xeon).", "r²SCAN+rVV10 single point of a slab in our DFT code, 5 runs (70 to 154 atoms): 35 to 360 s each on 16 vCPUs (AMD EPYC, Intel Xeon).", "r²SCAN+rVV10 relaxation of the film that starts from the table's slab in our DFT code (70 atoms): 156 s on 16 vCPUs (Intel Xeon).", "r²SCAN+rVV10 single point of the film that starts from the table's slab in our DFT code (70 atoms): 41 s on 16 vCPUs (Intel Xeon).", "HSE06 band edges of BP, at listed points and over the zone, in our DFT code (2 atoms): 7 s on 16 vCPUs (AMD EPYC).", "HSE06 band edges of SrSnO₃, at listed points and over the zone, in our DFT code (20 atoms): 17 s on 16 vCPUs (AMD EPYC)."]}